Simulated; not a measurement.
{"series": "Local modes of La_Hf–H_i in Hf₀.₅Zr₀.₅O₂ in hafnia's polar orthorhombic form, with Hf and Zr in alternate (001) planes, by charge", "what_changes": "the charge", "about": "These values are gathered from the members' own records, and the series may have further members that aren't given here. A pair of members is compared in the methods that have both. The methods disagree on it if two put it in opposite orders, each by more than any stated margin, and it's otherwise too close to tell if one is within that margin. Signs are counted likewise. A percentage is null where the mean size is within the margin. Agreement between methods doesn't show that they're right.", "quantities": [{"quantity": "the harmonic wavenumber of the highest local vibrational mode of the defect's light atoms and their neighbours, in cm⁻¹", "methods_and_checks": ["Plane-wave PAW DFT in VASP, by finite displacements, in cells of 64 to 224 sites. Each method relaxes the defect itself, on one fixed lattice. A mode counts as local only outside the host's phonon bands, so a defect with none may still vibrate faster than one whose mode lies in a gap between them. Another method's value is for the mode that is highest in r²SCAN, though it may not be that method's own highest. It's r²SCAN's value times their ratio, which may be from a smaller cell or fewer k-points. A small v is a vacancy. For modes of H, r²SCAN passed a check against 43 measured lines, mostly stretches, in Si, Ge, III–V and II–VI compounds and oxides. Taking the anharmonic fundamental where one is given, it was 3.3% off on average and 12% at worst, and its changes between defects in one host were 15% off, with the right sign in all 61 that were over 3%. Ten of those stretches have only a harmonic value, which was 5% too high on average. With the same anharmonic shifts, HSE06 was about 4% off (mostly too high), PBEsol 6% (mostly too low) and RPBE 3%."], "members": [{"member": "-2", "note": "In r²SCAN it lies 88% above the host's phonon bands. The light atom with the largest share is H (98%), which is nearest to Zr at 2.01 Å and Hf at 2.15 Å.", "r²SCAN": 1474.0, "HSE06": 1477.0, "PBEsol": 1413.0, "RPBE": 1461.0}, {"member": "0", "note": "In r²SCAN it lies 356% above the host's phonon bands. The light atom with the largest share is H (94%), which is nearest to O at 0.97 Å and Zr at 2.41 Å.", "r²SCAN": 3577.0, "HSE06": 3649.0, "PBEsol": 3353.0, "RPBE": 3488.0}], "agreement": {"margin": 10.0, "all methods": {"on_each_member's_sign": {"agree": 2, "disagree": 0}, "on_each_pair's_order": {"agree": 1, "disagree": 0}}, "HSE06 against r²SCAN": {"on_each_member's_sign": {"agree": 2, "disagree": 0}, "on_each_pair's_order": {"agree": 1, "disagree": 0}, "mean_difference": 37.5, "mean_absolute_difference_as_percent_of_the_mean_size": 1.5, "mean_absolute_difference_in_changes_between_members_as_percent_of_their_mean_size": 3.3}, "PBEsol against r²SCAN": {"on_each_member's_sign": {"agree": 2, "disagree": 0}, "on_each_pair's_order": {"agree": 1, "disagree": 0}, "mean_difference": -142.0, "mean_absolute_difference_as_percent_of_the_mean_size": 5.6, "mean_absolute_difference_in_changes_between_members_as_percent_of_their_mean_size": 7.8}, "RPBE against r²SCAN": {"on_each_member's_sign": {"agree": 2, "disagree": 0}, "on_each_pair's_order": {"agree": 1, "disagree": 0}, "mean_difference": -51.0, "mean_absolute_difference_as_percent_of_the_mean_size": 2.0, "mean_absolute_difference_in_changes_between_members_as_percent_of_their_mean_size": 3.6}}}]}